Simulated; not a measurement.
{"series": "Wet etching by OH⁻, with 1 further water molecule: Si–OSiH₃, with OH or CH₃ on the centre", "what_changes": "the number of CH₃ groups on the centre", "about": "These values are gathered from the members' own records, and the series may have further members that aren't given here. A pair of members is compared in the methods that have both. The methods disagree on it if two put it in opposite orders, each by more than any stated margin, and it's otherwise too close to tell if one is within that margin. Signs are counted likewise. A percentage is null where the mean size is within the margin. Agreement between methods doesn't show that they're right.", "quantities": [{"quantity": "the free-energy barrier at 25 °C, in kJ/mol, as the largest rise from the separate reactants, their complex or an intermediate", "methods_and_checks": ["Each cluster is a free molecule, whose name gives the bond that breaks after a dash, or as atoms 1 and 2 of its SMILES, and one step's rate isn't a film's etch rate. The functionals' values are def2-TZVPD single points by PySCF 2.15.1, in SMD water unless another continuum is named, on B3LYP-D4's structures, which a learned potential proposed, and with B3LYP-D4's vibrations. Any CCSD(T) is Psi4 1.11's DLPNO, with MP2's correction to the basis limit and ωB97M-V's solvation. The separate reactants are the cluster alone, and the etchant with its waters, each at 1 mol/L but for water, which is pure. Every method's barrier is along the path whose top is the lowest found by ωB97M-V, though it may start from a minimum beside that path, and every method's highest free energy is on that same path, which needn't be the lowest by the other methods. These calculations missed their check against measurements. ωB97M-V's barriers are 13 kJ/mol (17%) off on average for molecules in water, and order 49 of 53 clearly different pairs rightly, but its differences are about as far off as the measured ones are large. Against films' etch rates it's 27 kJ/mol (30%) off for Si, Ge and their compounds, and 44 (54%) too low for metals' oxides. It orders only 24 of 35 clear pairs of films rightly, and wrongly makes nitride faster than silica in dilute HF, and Ge slower than Si in H₂O₂.", "The continuum alone hydrates a small ion too weakly, so with few waters the separate reactants lie too high, by tens of kJ/mol where there are none, and the levels above them are too low. The barrier can still be much higher, with so little water to carry a proton or hydrate the group that leaves.", "Water's own path also runs in such a bath, so a barrier above water's doesn't mean that this etchant slows the step."], "members": [{"member": "Si(OH)₃–OSiH₃", "note": "Associative.", "ωB97M-V": 48.5, "PBE0-D3(BJ)": 53.8, "r²SCAN-D4": 49.4, "LC-ωPBE-D3(BJ)": 51.8, "CCSD(T)": 51.8, "ωB97M-V in C-PCM": 41.7}, {"member": "Si(CH₃)(OH)₂–OSiH₃", "note": "Associative.", "ωB97M-V": 52.9, "PBE0-D3(BJ)": 58.0, "r²SCAN-D4": 54.4, "LC-ωPBE-D3(BJ)": 55.7, "CCSD(T)": 56.0, "ωB97M-V in C-PCM": 46.8}], "agreement": {"margin": 4.0, "all methods": {"on_each_member's_sign": {"agree": 2, "disagree": 0}, "on_each_pair's_order": {"agree": 0, "disagree": 0, "too_close_to_tell": 1}}, "PBE0-D3(BJ) against ωB97M-V": {"on_each_member's_sign": {"agree": 2, "disagree": 0}, "on_each_pair's_order": {"agree": 1, "disagree": 0}, "mean_difference": 5.2, "mean_absolute_difference_as_percent_of_the_mean_size": 10.3, "mean_absolute_difference_in_changes_between_members_as_percent_of_their_mean_size": 4.5}, "r²SCAN-D4 against ωB97M-V": {"on_each_member's_sign": {"agree": 2, "disagree": 0}, "on_each_pair's_order": {"agree": 1, "disagree": 0}, "mean_difference": 1.2, "mean_absolute_difference_as_percent_of_the_mean_size": 2.4, "mean_absolute_difference_in_changes_between_members_as_percent_of_their_mean_size": 13.6}, "LC-ωPBE-D3(BJ) against ωB97M-V": {"on_each_member's_sign": {"agree": 2, "disagree": 0}, "on_each_pair's_order": {"agree": 0, "disagree": 0, "too_close_to_tell": 1}, "mean_difference": 3.05, "mean_absolute_difference_as_percent_of_the_mean_size": 6.0, "mean_absolute_difference_in_changes_between_members_as_percent_of_their_mean_size": 11.4}, "CCSD(T) against ωB97M-V": {"on_each_member's_sign": {"agree": 2, "disagree": 0}, "on_each_pair's_order": {"agree": 1, "disagree": 0}, "mean_difference": 3.2, "mean_absolute_difference_as_percent_of_the_mean_size": 6.3, "mean_absolute_difference_in_changes_between_members_as_percent_of_their_mean_size": 4.5}, "ωB97M-V in C-PCM against ωB97M-V": {"on_each_member's_sign": {"agree": 2, "disagree": 0}, "on_each_pair's_order": {"agree": 1, "disagree": 0}, "mean_difference": -6.45, "mean_absolute_difference_as_percent_of_the_mean_size": 12.7, "mean_absolute_difference_in_changes_between_members_as_percent_of_their_mean_size": 15.9}}}, {"quantity": "the path's highest free energy above the separate reactants at 25 °C, in kJ/mol", "methods_and_checks": ["Each cluster is a free molecule, whose name gives the bond that breaks after a dash, or as atoms 1 and 2 of its SMILES, and one step's rate isn't a film's etch rate. The functionals' values are def2-TZVPD single points by PySCF 2.15.1, in SMD water unless another continuum is named, on B3LYP-D4's structures, which a learned potential proposed, and with B3LYP-D4's vibrations. Any CCSD(T) is Psi4 1.11's DLPNO, with MP2's correction to the basis limit and ωB97M-V's solvation. The separate reactants are the cluster alone, and the etchant with its waters, each at 1 mol/L but for water, which is pure. Every method's barrier is along the path whose top is the lowest found by ωB97M-V, though it may start from a minimum beside that path, and every method's highest free energy is on that same path, which needn't be the lowest by the other methods. These calculations missed their check against measurements. ωB97M-V's barriers are 13 kJ/mol (17%) off on average for molecules in water, and order 49 of 53 clearly different pairs rightly, but its differences are about as far off as the measured ones are large. Against films' etch rates it's 27 kJ/mol (30%) off for Si, Ge and their compounds, and 44 (54%) too low for metals' oxides. It orders only 24 of 35 clear pairs of films rightly, and wrongly makes nitride faster than silica in dilute HF, and Ge slower than Si in H₂O₂.", "The continuum alone hydrates a small ion too weakly, so with few waters the separate reactants lie too high, by tens of kJ/mol where there are none, and the levels above them are too low. The barrier can still be much higher, with so little water to carry a proton or hydrate the group that leaves.", "Water's own path also runs in such a bath, so a barrier above water's doesn't mean that this etchant slows the step."], "members": [{"member": "Si(OH)₃–OSiH₃", "ωB97M-V": 17.6, "PBE0-D3(BJ)": 20.5, "r²SCAN-D4": 13.1, "LC-ωPBE-D3(BJ)": 24.7, "CCSD(T)": 21.1, "ωB97M-V in C-PCM": 0.2}, {"member": "Si(CH₃)(OH)₂–OSiH₃", "ωB97M-V": 28.7, "PBE0-D3(BJ)": 31.4, "r²SCAN-D4": 24.1, "LC-ωPBE-D3(BJ)": 35.7, "CCSD(T)": 31.2, "ωB97M-V in C-PCM": 11.8}], "agreement": {"margin": 4.0, "all methods": {"on_each_member's_sign": {"agree": 1, "disagree": 0, "too_close_to_tell": 1}, "on_each_pair's_order": {"agree": 1, "disagree": 0}}, "PBE0-D3(BJ) against ωB97M-V": {"on_each_member's_sign": {"agree": 2, "disagree": 0}, "on_each_pair's_order": {"agree": 1, "disagree": 0}, "mean_difference": 2.8, "mean_absolute_difference_as_percent_of_the_mean_size": 12.1, "mean_absolute_difference_in_changes_between_members_as_percent_of_their_mean_size": 1.8}, "r²SCAN-D4 against ωB97M-V": {"on_each_member's_sign": {"agree": 2, "disagree": 0}, "on_each_pair's_order": {"agree": 1, "disagree": 0}, "mean_difference": -4.55, "mean_absolute_difference_as_percent_of_the_mean_size": 19.7, "mean_absolute_difference_in_changes_between_members_as_percent_of_their_mean_size": 0.9}, "LC-ωPBE-D3(BJ) against ωB97M-V": {"on_each_member's_sign": {"agree": 2, "disagree": 0}, "on_each_pair's_order": {"agree": 1, "disagree": 0}, "mean_difference": 7.05, "mean_absolute_difference_as_percent_of_the_mean_size": 30.5, "mean_absolute_difference_in_changes_between_members_as_percent_of_their_mean_size": 0.9}, "CCSD(T) against ωB97M-V": {"on_each_member's_sign": {"agree": 2, "disagree": 0}, "on_each_pair's_order": {"agree": 1, "disagree": 0}, "mean_difference": 3.0, "mean_absolute_difference_as_percent_of_the_mean_size": 13.0, "mean_absolute_difference_in_changes_between_members_as_percent_of_their_mean_size": 9.0}, "ωB97M-V in C-PCM against ωB97M-V": {"on_each_member's_sign": {"agree": 1, "disagree": 0, "too_close_to_tell": 1}, "on_each_pair's_order": {"agree": 1, "disagree": 0}, "mean_difference": -17.1, "mean_absolute_difference_as_percent_of_the_mean_size": 74.1, "mean_absolute_difference_in_changes_between_members_as_percent_of_their_mean_size": 4.5}}}]}